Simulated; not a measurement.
{"title": "Diffusion of Cl through CoSi, as an interstitial", "series": ["Cl in silicides, between the sites", "Light impurities in CoSi, between the sites"], "method": "Plane-wave PAW DFT in VASP 6.6.1, in a neutral periodic cell of the ideal crystal, of fixed size, with no spin–orbit coupling. The supercells have no spin, though PBEsol tested the guest's main structures for a moment. The learned potentials PET-OMat-S 1.0 and PET-MAD-S 1.6 proposed structures and shaped the optimiser's steps, and give none of the values. r²SCAN relaxed them with quicker settings: a coarse 2×2×2 k-mesh, a smearing of 0.2 eV, a cutoff of 400 eV, and softer PAW datasets, some with fewer semicore shells. Those also gave the guest's force constants, by central differences with the host held still. Its final energies are single points at 500 eV, with the recommended or harder datasets, on a 5×5×5 mesh in the coarse mesh's density (Harris's energy), extrapolated from a smearing of 0.1 eV to none. For those each structure was given any symmetry that it had within 0.1 Å, and stretched to those datasets' lattice, which was relaxed at 800 eV. r²SCAN+rVV10, PBEsol and RPBE gave single points at those structures on the coarse mesh, stretched to each one's own lattice (for r²SCAN+rVV10 only to first order, by the pressure), and take r²SCAN's correction for the mesh and its force constants. Each relaxed its own gases and elements.", "search": "Between them the potentials found 16 forms and tried 99 paths. r²SCAN's runs on those that could matter numbered 88 for single points, 4 for relaxations and 21 for searches for saddles. Each new saddle that converged was followed down to its ends. Twenty random cases were searched again, harder and from another seed but with the same potentials. They gave no path that was over 0.02 eV (1%) lower. The guest may push out a host atom that stays near, but the crystal has no other defect. In a real film, grain boundaries are often much faster than the lattice.", "definitions": "A migration barrier is the highest saddle of the lowest path found on which the guest can travel without end in those directions, over its lowest form. Directions are on the conventional cell's three axes. The diffusivity is a lone interstitial's, from harmonic transition-state theory for each hop found, summed over the crystal's network of them. It counts only the guest's own vibrations, and leaves out the host's, tunnelling, recrossing, expansion, melting and changes of phase. The theory fails where a barrier is under a few kT, and an error of 0.1 eV is 0.75 decades at 400 °C. The activation energy and D₀ are those of the tangent to ln D against 1/kT. The permeability is the interstitials' steady flux times a film's thickness, with 1 bar of each named gas on one side and no guest on the other. It assumes a dilute solution, surfaces in equilibrium with the gases, and that no compound of the guest forms, so under a reactive gas it's only a coefficient, to be scaled down to the guest's real activity. A relaxation volume is the defect's swelling of the crystal at a fixed shape: the rise in the cell's pressure times its volume, over the bulk modulus for an even scaling of the perfect crystal. A free crystal's can differ much where the crystal is anisotropic or its atoms shift under pressure, and a small one even in sign. The strain energy is roughly what the even swelling would release, and hasn't been taken off.", "known_errors": "We found no sound measurement for this sort of guest and host, so these values are unchecked. In tests, a still finer mesh moved barriers by up to 0.04 eV (3%) in eight cases, harder datasets at 600 eV by up to 0.01 eV (1%) in six, and a self-consistent density by as much in five. The fine mesh's own correction can be 0.2 eV (about 10%), so the path that the coarse one chose may not be quite the lowest. The cell's size wasn't tested. Relaxation volumes come from the coarse mesh, and were up to 12% off for five interstitials, and probably about 20% for copper's vacancy, though one doubtful test gave 50%. A hop that seemed to lie well under the highest had only one single point, which can miss its top.", "doubts": ["Some of these results are doubtful; see the notes after them."], "host": {"name": "CoSi", "structure": "FeSi type", "space_group": "P2_13 (198)", "r²SCAN lattice constants, Å": [4.384, 4.384, 4.384], "r²SCAN bulk modulus, under a uniform stretch with no relaxation, GPa": 252, "supercell": "128 sites, about 12 Å or more from their images", "formation energy, eV per atom": {"r²SCAN": -0.51, "r²SCAN+rVV10": -0.53, "PBEsol": -0.74, "RPBE": -0.56}, "r²SCAN mean Bader charges, e": {"Co": -0.54, "Si": 0.54}}, "traps": "In r²SCAN, the Co vacancy binds this guest by 3.65 eV. In r²SCAN, the Si vacancy binds this guest by 6.90 eV. With vacancies in equilibrium, r²SCAN has at most about 10^-31 of the guests as interstitials at 400 °C. So a measured diffusivity would be that much lower, unless the guest moves faster with vacancies, which wasn't calculated. Such traps lower the effective diffusivity, but not the steady permeation by interstitials.", "values": {"migration barrier in all three dimensions, eV": {"static": {"r²SCAN": 0.8, "r²SCAN+rVV10": 0.79, "PBEsol": 0.66, "RPBE": 0.67}, "with zero-point energies": {"r²SCAN": 0.77, "r²SCAN+rVV10": 0.77, "PBEsol": 0.65, "RPBE": 0.64}}, "agreement": "r²SCAN, r²SCAN+rVV10, PBEsol and RPBE put the lowest static barrier from 0.66 to 0.80 eV, a spread of 18% of r²SCAN's value.", "diffusivity": {"log₁₀ D, with D in m²/s": {"100 °C": {"r²SCAN": -17.2, "r²SCAN+rVV10": -17.2, "PBEsol": -16.2, "RPBE": -15.5}, "400 °C": {"r²SCAN": -12.5, "r²SCAN+rVV10": -12.6, "PBEsol": -12.0, "RPBE": -11.6}, "800 °C": {"r²SCAN": -10.4, "r²SCAN+rVV10": -10.4, "PBEsol": -10.0, "RPBE": -9.8}}, "activation energy at 400 °C, eV": {"r²SCAN": 0.78, "r²SCAN+rVV10": 0.78, "PBEsol": 0.72, "RPBE": 0.66}, "log₁₀ D₀ at 400 °C, with D₀ in m²/s": {"r²SCAN": -6.7, "r²SCAN+rVV10": -6.7, "PBEsol": -6.6, "RPBE": -6.7}}, "log₁₀ of the permeability, in atoms m⁻¹ s⁻¹": {"under Cl₂": {"100 °C": {"r²SCAN": -113.9, "r²SCAN+rVV10": -112.5, "PBEsol": -104.1, "RPBE": -105.6}, "400 °C": {"r²SCAN": -55.4, "r²SCAN+rVV10": -54.7, "PBEsol": -50.0, "RPBE": -50.8}, "800 °C": {"r²SCAN": -28.3, "r²SCAN+rVV10": -27.8, "PBEsol": -24.8, "RPBE": -25.4}}, "under HCl and H₂": {"100 °C": {"r²SCAN": -127.2, "r²SCAN+rVV10": -125.7, "PBEsol": -116.9, "RPBE": -118.0}, "400 °C": {"r²SCAN": -63.0, "r²SCAN+rVV10": -62.2, "PBEsol": -57.3, "RPBE": -57.9}, "800 °C": {"r²SCAN": -33.1, "r²SCAN+rVV10": -32.7, "PBEsol": -29.6, "RPBE": -30.0}}}}, "the lowest form, in r²SCAN": {"form": "The guest lies 1.3 Å from the nearest site, which is one of Si. Site with no atom of its own within 0.7 Å: Si (1.3 Å from the guest). An atom of Si (2.1 Å from the guest) lies off the sites, or shares one.", "guest's nearest atoms' distances, Å": {"Co": [1.95, 1.98], "Si": [2.06, 2.08]}, "guest's Bader charge, e": -1.05, "guest's Bader volume, Å³": 12.9, "quanta of the guest's vibrations, meV": [44, 53, 61], "relaxation volume, Å³": 24.3, "strain energy of the fixed cell, eV": 0.34, "atoms around the guest (x y z from it, Å)": "Co 1.73 -0.90 0.07; Co -0.93 0.27 1.72; Si -1.39 -0.79 -1.30; Si 0.47 2.03 -0.01; Co -1.80 1.69 -0.91; Si 1.44 0.19 2.26; Si 1.42 0.23 -2.29; Si 0.59 -2.86 -0.04; Si -1.68 -1.97 1.45; Co 0.52 -1.95 -2.20; Co 0.53 -1.93 2.28; Co -3.04 -0.61 0.12; Co 2.67 1.56 -0.87; Co -0.79 0.28 -3.13; Si -1.68 2.44 1.40; Co 0.52 2.43 2.22; Co 0.52 2.51 -2.18; Co -1.68 -2.87 -0.84"}, "path": {"about": "These hops can be repeated without end, with any steps between forms that differ by under 0.35 Å, which are taken to have no barrier and aren't listed. Energies here are r²SCAN's with the quicker settings, which can be 0.1 eV or more off, over form A, which is the lowest. A form with no energy wasn't fully relaxed in DFT, and its shape may be a learned potential's.", "forms": {"A": {"energy, eV": 0.0, "form": "The guest lies 1.3 Å from the nearest site, which is one of Si. Site with no atom of its own within 0.7 Å: Si (1.3 Å from the guest). An atom of Si (2.1 Å from the guest) lies off the sites, or shares one.", "guest's nearest atoms' distances, Å": {"Co": [1.95, 1.98], "Si": [2.06, 2.08]}}, "B": {"energy, eV": 0.53, "form": "The guest lies 1.4 Å from the nearest site, which is one of Co.", "guest's nearest atoms' distances, Å": {"Co": [1.94, 2.05, 2.17], "Si": [2.12, 2.22, 2.5]}}, "C": {"energy, eV": 0.38, "form": "The guest lies 0.86 Å from the nearest site, which is one of Co. Site with no atom of its own within 0.7 Å: Co (0.9 Å from the guest). An atom of Co (2.0 Å from the guest) lies off the sites, or shares one.", "guest's nearest atoms' distances, Å": {"Co": [1.99, 2.13, 2.25], "Si": [2.18, 2.4, 2.45]}}}, "hops": [{"from": "A", "to": "B", "in which": "the guest moves 1.43 Å", "top, eV": 0.61}, {"from": "B", "to": "B", "top, eV": null, "note": "No saddle was shown to join these forms. The path is a learned potential's or a straight one, which DFT checked only by single points."}, {"from": "B", "to": "A", "in which": "the guest moves 1.43 Å", "top, eV": 0.61}, {"from": "A", "to": "C", "in which": "an atom of Co moves 1.4 Å and the guest moves 1.01 Å", "top, eV": 0.66}, {"from": "C", "to": "C", "top, eV": null, "note": "No saddle was shown to join these forms. The path is a learned potential's or a straight one, which DFT checked only by single points."}, {"from": "C", "to": "A", "in which": "an atom of Co moves 1.4 Å and the guest moves 1.01 Å", "top, eV": 0.66}]}, "notes_on_the_results": {"doubts": ["The fixed cell holds 0.34 eV of strain with the lowest interstitial, and in a larger one its energy would probably be lower by half of that or more.", "The hop that limits travel in all three dimensions has no final energy, so that barrier is rougher.", "The barrier rests on a hop that DFT checked only by single points, as no descent from a saddle confirmed it. Without that hop the quicker settings give 0.84 eV, in place of 0.79."]}, "run_times": ["a perfect crystal, relaxed in r²SCAN in VASP, 4 runs (2 to 8 atoms): 74 to 259 s each on 32 vCPUs (AMD EPYC, Intel Xeon).", "a perfect crystal, relaxed in PBEsol in VASP, 3 runs (2 to 8 atoms): 35 to 140 s each on 32 vCPUs (AMD EPYC, Intel Xeon).", "a perfect crystal, relaxed in RPBE in VASP, 3 runs (2 to 8 atoms): 33 to 172 s each on 32 vCPUs (AMD EPYC, Intel Xeon).", "a perfect crystal, relaxed in r²SCAN+rVV10 in VASP, 3 runs (2 to 8 atoms): 77 to 322 s each on 32 vCPUs (AMD EPYC, Intel Xeon).", "a reference gas, relaxed in r²SCAN in VASP, with its vibrations, 3 runs (2 atoms): 197 to 272 s each on 16 vCPUs (AMD EPYC).", "a reference gas, relaxed in PBEsol in VASP, with its vibrations, 3 runs (2 atoms): 118 to 195 s each on 16 vCPUs (AMD EPYC).", "a reference gas, relaxed in RPBE in VASP, with its vibrations, 3 runs (2 atoms): 90 to 118 s each on 16 vCPUs (AMD EPYC).", "a reference gas, relaxed in r²SCAN+rVV10 in VASP, with its vibrations, 3 runs (2 atoms): 550 to 918 s each on 16 vCPUs (AMD EPYC).", "single points in r²SCAN and r²SCAN+rVV10 in VASP, with Bader charges by critic2, and r²SCAN's levels on the fine mesh, 7 runs (128 to 129 atoms): 3,190 to 8,770 s each on 32 vCPUs (AMD EPYC, Intel Xeon).", "a PBEsol single point in VASP, on the coarse mesh, 7 runs (128 to 129 atoms): 768 to 1,452 s each on 16 vCPUs (AMD EPYC, Intel Xeon).", "a RPBE single point in VASP, on the coarse mesh, 7 runs (128 to 129 atoms): 942 to 1,448 s each on 16 vCPUs (AMD EPYC, Intel Xeon).", "a search for forms and paths with the learned potential PET-OMat-S 1.0, which only proposes structures (129 atoms): 2,607 s on 8 vCPUs (Intel Xeon).", "a search for forms and paths with the learned potential PET-MAD-S 1.6, which only proposes structures (129 atoms): 1,841 s on 8 vCPUs (Intel Xeon).", "the choice of the next runs, with any further paths from the learned potential PET-OMat-S 1.0, 31 runs: 1 to 604 s each on 4 vCPUs (AMD EPYC, Intel Xeon).", "a r²SCAN single point in VASP, to screen a proposed structure, 88 runs (129 atoms): 543 to 3,230 s each on 16 vCPUs (AMD EPYC, Intel Xeon).", "a r²SCAN relaxation in VASP, with the guest's force constants, 4 runs (129 atoms): 2,688 to 4,881 s each on 32 vCPUs (AMD EPYC, Intel Xeon).", "a r²SCAN search for a saddle in VASP, with the guest's force constants and a descent to its ends, 17 runs (129 atoms): 954 to 16,635 s each on 32 vCPUs (AMD EPYC, Intel Xeon).", "a r²SCAN search for a saddle in VASP, from an elastic band, with the guest's force constants and a descent to its ends, 4 runs (129 atoms): 10,209 to 25,522 s each on 32 vCPUs (AMD EPYC, Intel Xeon).", "PBEsol single points in VASP, with and without spin, 2 runs (129 atoms): 1,813 to 2,378 s each on 16 vCPUs (AMD EPYC, Intel Xeon)."]}